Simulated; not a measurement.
{"series": "Wet etching by OH⁻ with N(CH₃)₄⁺, with 3 further water molecules: Ge(GeH₃)–GeH₃, with H or OH on the centre", "what_changes": "the number of OH groups on the centre", "about": "These values are gathered from the members' own records, and the series may have further members that aren't given here. A pair of members is compared in the methods that have both. The methods disagree on it if two put it in opposite orders, each by more than any stated margin, and it's otherwise too close to tell if one is within that margin. Signs are counted likewise. A percentage is null where the mean size is within the margin. Agreement between methods doesn't show that they're right.", "quantities": [{"quantity": "the free-energy barrier at 25 °C, in kJ/mol, as the largest rise from the separate reactants, their complex or an intermediate", "methods_and_checks": ["Each cluster is a free molecule, whose name gives the bond that breaks after a dash, or as atoms 1 and 2 of its SMILES, and one step's rate isn't a film's etch rate. The functionals' values are def2-TZVPD single points by PySCF 2.15.1, in SMD water unless another continuum is named, on B3LYP-D4's structures, which a learned potential proposed, and with B3LYP-D4's vibrations. Any CCSD(T) is Psi4 1.11's DLPNO, with MP2's correction to the basis limit and ωB97M-V's solvation. The separate reactants are the cluster alone, and the etchant with its waters, each at 1 mol/L but for water, which is pure. Every method's barrier is along the path whose top is the lowest found by ωB97M-V, though it may start from a minimum beside that path, and every method's highest free energy is on that same path, which needn't be the lowest by the other methods. These calculations missed their check against measurements. ωB97M-V's barriers are 13 kJ/mol (17%) off on average for molecules in water, and order 49 of 53 clearly different pairs rightly, but its differences are about as far off as the measured ones are large. Against films' etch rates it's 27 kJ/mol (30%) off for Si, Ge and their compounds, and 44 (54%) too low for metals' oxides. It orders only 24 of 35 clear pairs of films rightly, and wrongly makes nitride faster than silica in dilute HF, and Ge slower than Si in H₂O₂.", "Water's own path also runs in such a bath, so a barrier above water's doesn't mean that this etchant slows the step.", "The etchant's parts start together, and the cost of bringing them together from a dilute bath is left out."], "members": [{"member": "GeH₂(GeH₃)–GeH₃", "note": "Direct. Its zero leaves out the coming together of C₄H₁₂N⁺ and OH⁻ from a dilute bath, whose free energy is +6 kJ/mol by ωB97M-V at 1 mol/L, from three waters round each.", "ωB97M-V": 100.5, "PBE0-D3(BJ)": 96.7, "r²SCAN-D4": 95.7, "LC-ωPBE-D3(BJ)": 107.2, "ωB97M-V in C-PCM": 94.0}, {"member": "GeH(GeH₃)(OH)–GeH₃", "note": "Associative. Its zero leaves out the coming together of C₄H₁₂N⁺ and OH⁻ from a dilute bath, whose free energy is +6 kJ/mol by ωB97M-V at 1 mol/L, from three waters round each. Its record lists a doubt.", "ωB97M-V": 67.1, "PBE0-D3(BJ)": 66.3, "r²SCAN-D4": 67.3, "LC-ωPBE-D3(BJ)": 74.7, "ωB97M-V in C-PCM": 53.2}, {"member": "Ge(GeH₃)(OH)₂–GeH₃", "note": "Associative. Its zero leaves out the coming together of C₄H₁₂N⁺ and OH⁻ from a dilute bath, whose free energy is +6 kJ/mol by ωB97M-V at 1 mol/L, from three waters round each.", "ωB97M-V": 63.0, "PBE0-D3(BJ)": 61.4, "r²SCAN-D4": 56.2, "LC-ωPBE-D3(BJ)": 71.6, "ωB97M-V in C-PCM": 48.6}], "agreement": {"margin": 4.0, "all methods": {"on_each_member's_sign": {"agree": 3, "disagree": 0}, "on_each_pair's_order": {"agree": 2, "disagree": 0, "too_close_to_tell": 1}}, "PBE0-D3(BJ) against ωB97M-V": {"on_each_member's_sign": {"agree": 3, "disagree": 0}, "on_each_pair's_order": {"agree": 3, "disagree": 0}, "mean_difference": -2.07, "mean_absolute_difference_as_percent_of_the_mean_size": 2.7, "mean_absolute_difference_in_changes_between_members_as_percent_of_their_mean_size": 8.0}, "r²SCAN-D4 against ωB97M-V": {"on_each_member's_sign": {"agree": 3, "disagree": 0}, "on_each_pair's_order": {"agree": 3, "disagree": 0}, "mean_difference": -3.8, "mean_absolute_difference_as_percent_of_the_mean_size": 5.1, "mean_absolute_difference_in_changes_between_members_as_percent_of_their_mean_size": 18.7}, "LC-ωPBE-D3(BJ) against ωB97M-V": {"on_each_member's_sign": {"agree": 3, "disagree": 0}, "on_each_pair's_order": {"agree": 2, "disagree": 0, "too_close_to_tell": 1}, "mean_difference": 7.63, "mean_absolute_difference_as_percent_of_the_mean_size": 9.9, "mean_absolute_difference_in_changes_between_members_as_percent_of_their_mean_size": 5.1}, "ωB97M-V in C-PCM against ωB97M-V": {"on_each_member's_sign": {"agree": 3, "disagree": 0}, "on_each_pair's_order": {"agree": 3, "disagree": 0}, "mean_difference": -11.6, "mean_absolute_difference_as_percent_of_the_mean_size": 15.1, "mean_absolute_difference_in_changes_between_members_as_percent_of_their_mean_size": 21.1}}}, {"quantity": "the path's highest free energy above the separate reactants at 25 °C, in kJ/mol", "methods_and_checks": ["Each cluster is a free molecule, whose name gives the bond that breaks after a dash, or as atoms 1 and 2 of its SMILES, and one step's rate isn't a film's etch rate. The functionals' values are def2-TZVPD single points by PySCF 2.15.1, in SMD water unless another continuum is named, on B3LYP-D4's structures, which a learned potential proposed, and with B3LYP-D4's vibrations. Any CCSD(T) is Psi4 1.11's DLPNO, with MP2's correction to the basis limit and ωB97M-V's solvation. The separate reactants are the cluster alone, and the etchant with its waters, each at 1 mol/L but for water, which is pure. Every method's barrier is along the path whose top is the lowest found by ωB97M-V, though it may start from a minimum beside that path, and every method's highest free energy is on that same path, which needn't be the lowest by the other methods. These calculations missed their check against measurements. ωB97M-V's barriers are 13 kJ/mol (17%) off on average for molecules in water, and order 49 of 53 clearly different pairs rightly, but its differences are about as far off as the measured ones are large. Against films' etch rates it's 27 kJ/mol (30%) off for Si, Ge and their compounds, and 44 (54%) too low for metals' oxides. It orders only 24 of 35 clear pairs of films rightly, and wrongly makes nitride faster than silica in dilute HF, and Ge slower than Si in H₂O₂.", "Water's own path also runs in such a bath, so a barrier above water's doesn't mean that this etchant slows the step.", "The etchant's parts start together, and the cost of bringing them together from a dilute bath is left out."], "members": [{"member": "GeH₂(GeH₃)–GeH₃", "ωB97M-V": 100.5, "PBE0-D3(BJ)": 96.7, "r²SCAN-D4": 95.7, "LC-ωPBE-D3(BJ)": 107.2, "ωB97M-V in C-PCM": 94.0}, {"member": "GeH(GeH₃)(OH)–GeH₃", "ωB97M-V": 67.1, "PBE0-D3(BJ)": 66.3, "r²SCAN-D4": 67.3, "LC-ωPBE-D3(BJ)": 74.7, "ωB97M-V in C-PCM": 53.2}, {"member": "Ge(GeH₃)(OH)₂–GeH₃", "ωB97M-V": 63.0, "PBE0-D3(BJ)": 60.9, "r²SCAN-D4": 51.6, "LC-ωPBE-D3(BJ)": 71.6, "ωB97M-V in C-PCM": 44.8}], "agreement": {"margin": 4.0, "all methods": {"on_each_member's_sign": {"agree": 3, "disagree": 0}, "on_each_pair's_order": {"agree": 2, "disagree": 0, "too_close_to_tell": 1}}, "PBE0-D3(BJ) against ωB97M-V": {"on_each_member's_sign": {"agree": 3, "disagree": 0}, "on_each_pair's_order": {"agree": 3, "disagree": 0}, "mean_difference": -2.23, "mean_absolute_difference_as_percent_of_the_mean_size": 2.9, "mean_absolute_difference_in_changes_between_members_as_percent_of_their_mean_size": 8.0}, "r²SCAN-D4 against ωB97M-V": {"on_each_member's_sign": {"agree": 3, "disagree": 0}, "on_each_pair's_order": {"agree": 3, "disagree": 0}, "mean_difference": -5.33, "mean_absolute_difference_as_percent_of_the_mean_size": 7.1, "mean_absolute_difference_in_changes_between_members_as_percent_of_their_mean_size": 30.9}, "LC-ωPBE-D3(BJ) against ωB97M-V": {"on_each_member's_sign": {"agree": 3, "disagree": 0}, "on_each_pair's_order": {"agree": 2, "disagree": 0, "too_close_to_tell": 1}, "mean_difference": 7.63, "mean_absolute_difference_as_percent_of_the_mean_size": 9.9, "mean_absolute_difference_in_changes_between_members_as_percent_of_their_mean_size": 5.1}, "ωB97M-V in C-PCM against ωB97M-V": {"on_each_member's_sign": {"agree": 3, "disagree": 0}, "on_each_pair's_order": {"agree": 3, "disagree": 0}, "mean_difference": -12.9, "mean_absolute_difference_as_percent_of_the_mean_size": 16.7, "mean_absolute_difference_in_changes_between_members_as_percent_of_their_mean_size": 31.2}}}]}